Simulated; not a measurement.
{"formula": "Bi2MgSe4", "space_group": "R-3m", "property": "band gap", "method": {"name": "HSE06, without phonons or spin–orbit coupling, but for the values that name the coupling", "program": "dft", "known_error": "In our tests on 56 compounds of Tl, Pb or Bi, HSE06 without spin–orbit coupling missed the measured gap by 0.5 eV on average, and was usually too wide."}, "notes": ["The change that spin–orbit coupling makes to the gap is from HSE06 made self-consistent with it.", "The gap with the coupling is the one to compare with measurement.", "In our tests on 16 gaps under 4 eV, HSE06 with the coupling was 0.2 eV narrower than measured on average, and it can be 1 eV narrower in an ionic crystal.", "The remaining notes are on the crystal's structure and ground state.", "The ground state's two gaps alone don't show whether spin–orbit coupling has inverted the bands."], "caution": "Some of these results are doubtful; see the notes after them.", "structure": {"cell": {"a": 4.072, "c": 39.001}, "sites": [["Mg", "3a", 0, 0, 0], ["Bi", "6c", 0, 0, 0.4226], ["Se", "6c", 0, 0, 0.1296], ["Se", "6c", 0, 0, 0.2958]], "relaxed_in": "r²SCAN+rVV10", "starting_structure": "a guess, made by putting other elements into a known structure and scaling its cell"}, "values": {"band_gap_eV": 1.2, "gap_type": "direct", "valence_top_at": "Γ", "conduction_bottom_at": "Γ", "least_direct_gap_eV": 1.2, "band_gap_with_spin_orbit_eV": 0.5, "least_direct_gap_with_spin_orbit_eV": 0.5}, "ground_state": {"method": "r²SCAN+rVV10", "program": "dft", "energy_above_hull_meV_per_atom": 12, "band_gap_eV": 1.02, "band_gap_with_spin_orbit_eV": 0.37, "magnetic_order": "none"}, "notes_on_the_results": {"notes": ["In so narrow a gap the coupling may have inverted the bands, which this calculation doesn't check."]}, "run_times": {"this_property": ["HSE06 single point with band energies (7 atoms, 100 k-points, bands at 4 k-points): 31 s on 16 vCPUs (AMD EPYC).", "HSE06+SOC single point (7 atoms, 100 k-points): 1.9 min on 16 vCPUs (AMD EPYC).", "Together these used 39 vCPU-minutes."]}}